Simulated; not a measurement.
{"formula": "Y3CmZr4O14", "space_group": "R-3m", "property": "magnetic ground state among collinear orders", "method": {"name": "r²SCAN", "program": "dft", "known_error": "On compounds of Ce, Yb and the actinides in our tests, it told rightly whether a magnet has a net moment or is an antiferromagnet in 29 of 41, and gave moments to 30 of 43 that have no magnetic order."}, "notes": ["The moments are spins alone, and a site's is that within a sphere whose radius is about 0.4 of its atom's shortest bond.", "The values with spin–orbit coupling rest on a further run, with no atom moved and the spins started along c. All the others leave it out.", "Nearly all the compounds of Cm from which the hull is built are copies of like elements' compounds, so a missing competing phase is likelier than usual.", "The gap in r²SCAN is typically 20 to 30% too narrow, by our tests.", "With spin–orbit coupling a gap in r²SCAN is usually too narrow, so it needn't be nearer the real one than the gap without."], "caution": "Some of these results are doubtful; see the notes after them.", "values": {"magnetic_order": "ferromagnetic", "kind_of_order_is_decided_in_this_method": false, "net_moment_μB_per_formula_unit": 7.0, "magnetisation_T": 0.28, "site_moments_μB": {"Cm": 6.42}, "with_spin_orbit": {"sizes_of_spin_moments_μB": {"Cm": 6.24}, "net_spin_moment_μB_per_formula_unit": 6.83}, "without_it_on_the_same_k_points": {"sizes_of_spin_moments_μB": {"Cm": 6.42}, "net_spin_moment_μB_per_formula_unit": 7.0}, "list_of_orders": [{"order": "spins opposed in half of the Cm–Cm pairs at 7.45 Å", "energy_meV_per_magnetic_atom": -0.1}, {"order": "spins opposed in 2/3 of the Cm–Cm pairs at 7.45 Å", "energy_meV_per_magnetic_atom": 0.0}, {"order": "parallel spins", "energy_meV_per_magnetic_atom": 0}]}, "structure": {"cell": {"a": 7.455, "c": 18.244}, "sites": [["Y", "9d", 0.5, 0, 0.5], ["Cm", "3a", 0, 0, 0], ["Zr", "3b", 0, 0, 0.5], ["Zr", "9e", 0.5, 0, 0], ["O", "6c", 0, 0, 0.1288], ["O", "18h", 0.1424, 0.8576, 0.4462], ["O", "18h", 0.1417, 0.8583, 0.6972]], "relaxed_in": "r²SCAN", "starting_structure": "a guess, made by putting other elements into another crystal's structure, with its cell estimated from like compounds, by learned potentials and a fit to DFT's volumes"}, "ground_state": {"method": "r²SCAN", "program": "dft", "energy_above_hull_meV_per_atom": 42}, "notes_on_the_results": {"notes": ["By their coarse meshes of k-points, the list's energies can be several meV off.", "The magnetic order is undecided, since the lowest states are too close to rank with confidence. One of them has opposed spins and no net moment, and the values are for another. The spins lie 7.5 Å or more apart and hardly couple, so they would be paramagnetic at all but the lowest temperatures.", "No state is clearly lower than this one, of those found from four collinear starts. The list's distances and energies, per Cm, are from rougher runs with fewer k-points, on the structure relaxed from parallel spins. With the full k-points, and relaxed only where that promised a gain, the best other state lies 0.2 meV per Cm lower. That is so slight that parallel spins are shown by convention."]}}